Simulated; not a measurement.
{"formula": "LaVSn3", "space_group": "P6_3/mmc", "property": "magnetic ground state among collinear orders", "method": {"name": "r²SCAN", "program": "dft", "known_error": "On metals of V to Ni other than oxides and halides in our tests, it told rightly whether a magnet has a net moment or is an antiferromagnet in 82 of 96, made strong magnets' net moments 14% too large on average, and gave moments to 13 of 22 that have no magnetic order. Its competing phases and elements may have used any of our builds. Put on one zero, their energies agreed within 0.13 meV per atom in nine of ten, but about one magnetic run in fifty ended in another state."}, "notes": ["The moments are spins alone, and a site's is that within a sphere whose radius is about 0.4 of its atom's shortest bond.", "The values with spin–orbit coupling rest on a further run, with no atom moved and the spins started along c. All the others leave it out.", "Plain r²SCAN's moments in the antiferromagnetic metals that we tested were about right where the measured ones are large, but 1 to 2 μB too high where those are about 2 μB or less. Plain r²SCAN also gives moments, small or large, to many metals that have no magnetic order."], "caution": "Some of these results are doubtful; see the notes after them.", "values": {"magnetic_order": "antiferromagnetic", "kind_of_order_is_decided_in_this_method": true, "net_moment_μB_per_formula_unit": 0.0, "site_moments_μB": {"V": [2.01, -2.01]}, "with_spin_orbit": {"sizes_of_spin_moments_μB": {"V": 2.01}}, "without_it_on_the_same_k_points": {"sizes_of_spin_moments_μB": {"V": 2.01}}, "list_of_orders": [{"order": "the ground state's order (spins opposed in all of the V–V pairs at 3.14 Å and none at 6.81 Å)", "energy_meV_per_magnetic_atom": -139}, {"order": "spins opposed in all of the V–V pairs at 3.14 Å and 2/3 at 6.81 Å", "energy_meV_per_magnetic_atom": -65}, {"order": "spins opposed in half of the V–V pairs at 3.14 Å and none at 6.81 Å", "energy_meV_per_magnetic_atom": -44}, {"order": "spins opposed in none of the V–V pairs at 3.14 Å and 2/3 at 6.81 Å", "energy_meV_per_magnetic_atom": -22}, {"order": "parallel spins", "energy_meV_per_magnetic_atom": 0}]}, "structure": {"cell": {"a": 6.883, "c": 6.096}, "sites": [["La", "2c", "1/3", "2/3", 0.25], ["V", "2a", 0, 0, 0], ["Sn", "6h", 0.8085, 0.617, 0.25]], "relaxed_in": "r²SCAN", "starting_structure": "a guess, made by putting other elements into another crystal's structure, and relaxing or resizing it with learned potentials"}, "ground_state": {"method": "r²SCAN", "program": "dft", "energy_above_hull_meV_per_atom": 33}, "notes_on_the_results": {"notes": ["By their coarse meshes of k-points, the list's energies can be several meV off.", "Spins are opposed in all of the V–V pairs at 3.05 Å. The spins form alternating (001) layers, 3.0 Å apart.", "This is the lowest state found from seven collinear starts. The list's distances and energies, per V, are from rougher runs with fewer k-points, on the structure relaxed from parallel spins. With the two compared states relaxed and with the full k-points, this state lies 183 meV per V below parallel spins. The list leaves out further states, from −12.0 up."]}}